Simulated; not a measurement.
{"reaction": "Pt(CH2CHCH2)2 + HI → Pt(CH2CHCH2)I + CH3CHCH2", "what": "Protolysis in the gas: the I of HI takes the place of CH2CHCH2 on Pt, and that leaves with its H.", "abbreviations": {"CH2CHCH2": "allyl"}, "about": "One reaction of two uncharged molecules in the gas. The first is a precursor for atomic layer or chemical vapour deposition, a fragment of one or the product of its earlier exchanges, and the other a co-reactant, etchant, by-product or radical that it may meet. Such reactions run where doses overlap, and are only analogues of those on a surface. The reaction was listed by rule, so the same pair may react faster in another way, and its molecules may never have been made. Each is taken as a monomer, though some, such as BH3 and many of Al's, dimerise. Formulas show which atoms are joined, and no multiple bonds.", "method": {"program": "PySCF 2.15.1, in Gaussian basis sets with density fitting. Elements beyond Kr have scalar-relativistic core potentials, and lighter ones no relativity.", "search": "The learned potential OrbMol-v2 searched each molecule's shapes, conformers and spins. It sought the path from random guesses with the bonds half made, and by drawing the free molecules together, and followed each saddle down on both sides. Isomers of one complex are taken to interconvert freely.", "structures": "The lowest few forms of each molecule and the lowest path's saddles were relaxed in ωB97X-D3(BJ), in def2-TZVP with def2-SVP on C and H. So were that path's intermediates, and the reactants' complex and the deepest one where the potential binds them by over 34 kJ/mol, in one whole spin. That functional also gave the harmonic vibrations (by finite differences), the dipoles, the Mayer bond orders and the Hirshfeld charges, whose free atoms are spherical, spin-restricted Hartree–Fock ones.", "energies": "Single points on those structures in def2-TZVPD, with no counterpoise correction. ωB97M-V is the main method, and each molecule has the spin that is lowest in it. Open shells are unrestricted, and so is a singlet saddle, pair's complex or molecule with a partly filled d shell, where ωB97X-D3(BJ) finds that lower. Those states were tested for stability only in that functional, from which the others start. The d⁰ molecules of Cr, Ru and Os were tested too, unless a doubt says otherwise, but are taken as open shells only where all four functionals prefer that by 8 kJ/mol or more, since exact exchange favours it. Other singlet molecules are restricted and untested. r²SCAN has no exact exchange, and usually puts barriers too low. Spin–orbit coupling is left out, but for the levels of free O, OH and halogen atoms, which are from separate first-order PBE0 runs in our DFT code.", "CCSD(T)": "On restricted Hartree–Fock orbitals with a frozen core, in def2-TZVPP, plus MP2's change on going to def2-QZVPP. It isn't extrapolated to a complete basis. Transition metals' outer s and p shells, and the d shells of Ga to Br and In to I, are correlated in these valence bases with no counterpoise correction, which overbinds their saddles and complexes (by up to 26 kJ/mol, or 39%, in a few tests in MP2).", "thermal_terms": "Ideal gases at 1 bar, of rigid rotors with unscaled harmonic vibrations, each in one conformer. The entropy of modes under about 100 cm⁻¹ is damped by Grimme's formula. All the methods share these terms.", "rates": "Transition-state theory from the free reactants over each saddle, with Eckart's tunnelling. That is in series with their meeting, as hard spheres 5 Å across, and with the products' parting, by detailed balance with such a meeting (or for a single product, with its falling apart at kT/h). They're forward rates, in the limit of high pressure, with any complex in a steady state. An error of 10 kJ/mol changes one eightfold at 300 °C. The shared entropies' error can be tenfold too, and isn't in the spread."}, "known_errors": ["Against measurements on small molecules, ωB97M-V missed three of our five marks. Its reaction enthalpies are off by 7 kJ/mol on average (8%) in 27 cases with no transition metal, which passed, and by 20 (24%) in 14 with one, which missed. Its 16 rates of abstraction are off threefold on average, which passed. Its 12 other rates are off twentyfold, and their changes between like cases by 106%, which missed. The worst are its only two of transition metals: Ti(NMe2)4 with NH3 is ten million times too slow, for no known reason, and Fe(CO)4 with H2, which changes spin, 20,000 times too fast. Its 20 activation energies are off by 7 kJ/mol (42%), which missed. In that order CCSD(T), which lacks that Ti case, is off by 6%, 16%, elevenfold, eightfold and 21%. Four more cases have no calculated rate. Nearly all the rates are of silanes and germanes, and none is of Mo, W, Ru, Rh or Ir, nor of an exchange between centres, a silylation, an addition to an oxo or a transfer of O.", "In 47 random cases with a rate, most of them small, a separate search from other random starts gave one over ten times higher in 1 (2%), by 300,000 times, and over ten times lower in 2.", "DFT refines only the potential's lowest saddle for a stage, unless that fails. "], "molecules": {"Pt(CH2CHCH2)2": {"spin": "singlet", "reacting_bonds": ["Pt–C 2.11 Å, order 0.43; summed over that group's 3 donor atoms, 1.77"], "charges_e": ["Pt +0.27"], "dipole_D": 0.32, "symmetry_number": 2}, "HI": {"spin": "singlet", "reacting_bonds": ["H–I 1.61 Å, order 0.99"], "dipole_D": 0.51, "symmetry_number": 1}, "Pt(CH2CHCH2)I": {"spin": "singlet", "reacting_bonds": ["Pt–I 2.51 Å, order 1.02"], "charges_e": ["Pt +0.20"], "dipole_D": 5.32, "symmetry_number": 1}, "CH3CHCH2": {"spin": "singlet", "reacting_bonds": ["H–C 1.10 Å, order 0.96"], "dipole_D": 0.39, "symmetry_number": 1}}, "reaction_enthalpy_at_298_K_kJ_mol": {"ωB97M-V": -49.7, "PW6B95-D3(BJ)": -59.9, "PBE0-D3(BJ)": -53.0, "r²SCAN-D4": -53.1, "CCSD(T)": -55.0, "range": "10.2 kJ/mol, 19% of their mean size", "signs": "agree"}, "of_which_zero_point_kJ_mol": 10.9, "reaction_entropy_at_298_K_J_mol_K": 53.3, "ωB97M-V_reaction_free_energy_at_1_bar_kJ_mol": {"100 °C": -69.1, "200 °C": -73.6, "300 °C": -77.7, "400 °C": -81.5}, "paths": [{"whole_spin": "singlet", "tries": 208, "path": "The lowest found. A lower one may exist.", "stages": [{"saddle_between": "the reactants' complex and an intermediate that of the reacting bonds has only the old Pt–C and the new Pt–I, by descents in DFT", "imaginary_mode_cm-1": "157i", "enthalpy_over_the_free_reactants_at_298_K_kJ_mol": {"ωB97M-V": 31.0, "PW6B95-D3(BJ)": 28.5, "PBE0-D3(BJ)": 16.4, "r²SCAN-D4": 11.3, "CCSD(T)": 18.9, "range": "19.7 kJ/mol, 93% of their mean size", "signs": "agree"}, "of_which_zero_point_kJ_mol": 3.6, "entropy_at_298_K_J_mol_K": -138.4, "parting": ["Pt–C 2.15 Å, order 0.42; summed over that group's 3 donor atoms, 1.63", "H–I 1.97 Å, order 0.45"], "forming": ["Pt–I 2.79 Å, order 0.47", "H–C 2.41 Å, order 0.07"], "other_bonds_between_the_two": ["Pt–H 1.64 Å, order 0.48"], "charge_on_the_first_reactants_atoms_e": 0.2, "structure_Å": "Pt 0.00 0.00 0.00; C -0.23 2.15 0.45; H -0.61 2.58 -0.48; H 0.59 2.70 0.92; C -1.09 1.37 1.27; H -0.88 1.25 2.34; C -2.03 0.51 0.63; H -2.53 0.87 -0.28; H -2.60 -0.19 1.24; C 2.18 -0.34 -0.04; H 2.85 0.46 0.27; H 2.37 -0.75 -1.04; C 1.56 -1.15 0.94; H 1.68 -0.93 2.01; C 0.55 -2.06 0.50; H -0.05 -2.59 1.25; H 0.71 -2.61 -0.43; I -0.34 0.21 -2.76; H -0.73 -0.89 -1.17"}, {"saddle_between": "an intermediate that of the reacting bonds has only the old Pt–C and the new Pt–I and the products' complex, by descents on the potential, whose saddle is like this one", "imaginary_mode_cm-1": "601i", "enthalpy_over_the_free_reactants_at_298_K_kJ_mol": {"ωB97M-V": 1.8, "PBE0-D3(BJ)": -5.1, "r²SCAN-D4": -9.5, "CCSD(T)": -6.3, "range": "11.3 kJ/mol, of values near zero", "signs": "too near zero to tell"}, "of_which_zero_point_kJ_mol": 5.9, "entropy_at_298_K_J_mol_K": -124.7, "parting": ["Pt–C 2.13 Å, order 0.63; summed over that group's 3 donor atoms, 0.85", "H–I 3.18 Å, order 0.00"], "forming": ["Pt–I 2.61 Å, order 0.75", "H–C 1.75 Å, order 0.28"], "other_bonds_between_the_two": ["Pt–H 1.56 Å, order 0.70"], "charge_on_the_first_reactants_atoms_e": 0.32, "structure_Å": "Pt 0.00 0.00 0.00; C -0.73 3.10 -0.24; H -1.41 2.77 -1.04; H -0.16 4.02 -0.40; C -0.62 2.40 0.90; H 0.09 2.75 1.66; C -1.35 1.14 1.20; H -2.35 1.08 0.76; H -1.39 0.94 2.28; C 1.80 0.04 1.17; H 1.81 -0.33 2.19; H 2.18 1.06 1.04; C 1.96 -0.90 0.10; H 1.96 -1.97 0.32; C 1.75 -0.45 -1.22; H 1.67 -1.17 -2.04; H 2.06 0.57 -1.50; I -1.75 -0.27 -1.91; H -0.91 -0.56 1.14"}], "lowest_complexes_found": [{"what": "the products' complex", "enthalpy_over_the_free_reactants_at_298_K_kJ_mol": {"ωB97M-V": -153.6, "PW6B95-D3(BJ)": -149.0, "PBE0-D3(BJ)": -155.9, "r²SCAN-D4": -149.7, "range": "6.9 kJ/mol, 5% of their mean size", "signs": "agree"}, "entropy_at_298_K_J_mol_K": -127.9, "parting": ["Pt–C 2.18 Å, order 0.55; summed over that group's 3 donor atoms, 1.07", "H–I 4.24 Å, order 0.00"], "forming": ["Pt–I 2.61 Å, order 0.76", "H–C 1.10 Å, order 0.96"], "charge_on_the_first_reactants_atoms_e": 0.27}, {"what": "an intermediate that of the reacting bonds has only the old Pt–C and the new Pt–I", "enthalpy_over_the_free_reactants_at_298_K_kJ_mol": {"ωB97M-V": -24.2, "PW6B95-D3(BJ)": -22.0, "PBE0-D3(BJ)": -32.0, "r²SCAN-D4": -38.7, "range": "16.7 kJ/mol, 57% of their mean size", "signs": "agree"}, "entropy_at_298_K_J_mol_K": -140.8, "parting": ["Pt–C 2.16 Å, order 0.68; summed over that group's 3 donor atoms, 1.60", "H–I 2.92 Å, order 0.04"], "forming": ["Pt–I 2.63 Å, order 0.74", "H–C 2.53 Å, order 0.05"], "other_bonds_between_the_two": ["Pt–H 1.56 Å, order 0.81"], "charge_on_the_first_reactants_atoms_e": 0.36}]}], "rates": {"°C": [100, 200, 300, 400], "log10_rate_constant_cm3_per_molecule_and_s": {"ωB97M-V": [-18.0, -17.0, -16.3, -15.8], "PBE0-D3(BJ)": [-16.0, -15.4, -15.0, -14.7], "r²SCAN-D4": [-15.3, -14.8, -14.5, -14.3], "CCSD(T)": [-16.4, -15.7, -15.2, -14.9], "range": [2.7, 2.2, 1.8, 1.5]}, "ωB97M-V_log10_chance_per_collision": [-8.4, -7.4, -6.8, -6.3], "ωB97M-V_limited_at_300_°C_by": "a saddle", "ωB97M-V_tunnelling_factor_at_the_highest_saddle": [1.0, 1.0, 1.0, 1.0]}, "doubts": ["Some of these results are doubtful; see the notes after them."], "notes_on_the_results": {"doubts": ["The singlet saddle didn't converge in PW6B95-D3(BJ)."]}, "run_times": ["search over shapes, conformers and spins, with the learned potential OrbMol-v2, 4 runs (2 to 17 atoms): 7 to 99 s each on 4 vCPUs (AMD EPYC, Intel Xeon).", "ωB97X-D3(BJ) relaxations and vibrations, and single points in four functionals, in PySCF, 2 runs (10 to 17 atoms): 364 to 759 s each on 8 vCPUs (AMD EPYC).", "ωB97X-D3(BJ) relaxations and vibrations, and single points in four functionals, in PySCF, 2 runs (2 to 9 atoms): 11 to 117 s each on 4 vCPUs (AMD EPYC).", "search for a reaction's path, with the learned potential OrbMol-v2, 2 runs (19 atoms): 779 to 827 s each on 16 vCPUs (AMD EPYC).", "ωB97X-D3(BJ) saddle search and vibrations, and single points in four functionals, in PySCF, 2 runs (19 atoms): 2,033 to 2,747 s each on 8 vCPUs (AMD EPYC).", "ωB97X-D3(BJ) relaxation of a complex, its vibrations, and single points in four functionals, in PySCF, 2 runs (19 atoms): 1,349 to 1,476 s each on 8 vCPUs (AMD EPYC).", "CCSD(T) in a triple-zeta basis, and MP2 in that and a quadruple-zeta one, in PySCF, 3 runs (17 to 19 atoms): 2,247 to 7,065 s each on 32 vCPUs (AMD EPYC, Intel Xeon).", "CCSD(T) in a triple-zeta basis, and MP2 in that and a quadruple-zeta one, in PySCF, 2 runs (2 to 9 atoms): 5 to 78 s each on 4 vCPUs (AMD EPYC, Intel Xeon).", "CCSD(T) in a triple-zeta basis, and MP2 in that and a quadruple-zeta one, in PySCF (10 atoms): 1,111 s on 16 vCPUs (AMD EPYC)."]}